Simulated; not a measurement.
{"material": "P4₂/mnm SnO₂(110) on Cmc2₁ Ag₂GeS₃(100)", "family": "junctions of semiconductors and insulators", "design": {"substrate": "Ag2GeS3", "film": "SnO2", "fit": 1}, "method": "One abrupt interface between two stoichiometric slabs in vacuum, at 0 K, with the film strained to the substrate. Indices are on the axes of each space group's standard setting. Each crystal was relaxed beforehand in r²SCAN+rVV10 in VASP. The learned potential PET-MAD ranked its faces and endings, and with D3 chose the arrangement, and but for magnetic metals and some other magnets set the film's thinning and inner displacements and each slab's far face, which DFT holds as they are. r²SCAN+rVV10 in our DFT code (PAW, 480 eV, dipole correction) relaxed up to 6 Å on each side of the interface, and the same atoms of each slab alone, for up to three pairs of endings. The values are those of the pair with the highest work of separation less the cost of its two cuts, which is the potential's less what the bare slabs gain in DFT. Band edges are those of the unstrained bulk crystals in HSE06, plus any spin–orbit shift from r²SCAN in VASP, lined up by the atoms' potentials in each slab's middle, and followed to the interface along any field there.", "check_against_measurements": {"summary": "The valence offsets were compared with published measurements on 103 pairs, whatever face was measured, and the conduction offsets on 40, many of them derived from measured gaps. They were 0.91 and 0.93 eV off (root mean square). Half of the valence offsets were within 0.38 eV, but 19 missed by over 1 eV, and the worst by 3.9 eV. Sorted afterwards, those with a face that is said to be made neutral by a partly filled plane, or with a warning of a field, did no better than predicting no change, and those with a gap of over 6 eV were about 1.2 eV off. The work and the dipole are unchecked. About a fifth of the library was added after this comparison: most of its magnets, ordered alloys and semimetals, every crystal of over 24 atoms, and those with Pr, Nd or a noble gas.", "properties": {"valence offset": {"bar": "missed, with a mean error in a change of 0.92 eV, against a bar of 0.35 and 1.76 for predicting no change", "least_change_taken_as_resolved": "0.95 eV"}, "conduction offset": {"bar": "missed, with a mean error in a change of 0.70 eV, against a bar of 0.35 and 1.42 for predicting no change", "least_change_taken_as_resolved": "0.95 eV"}}}, "warnings": ["Nothing tests how far the two crystals would react in time, or whether this interface could be grown. Other faces, endings or oxygen contents can give very different values."], "caution": "Some of these results are doubtful; see the notes after them.", "substrate": {"formula": "Ag2GeS3", "space_group": "Cmc2_1", "lattice_lengths_A": [11.71, 6.995, 6.43], "face": "(100)", "cells_in_the_ending": 1, "outer_planes_before_relaxing": "Ag₂S₂, Ge₂S₂ at 1.8 Å", "on_the_relaxed_bare_face": "each element's outermost atom lies at a depth of 0.0 Å for S, 0.7 Å for Ag and 1.9 Å for Ge", "hse06_gap_eV": 1.62, "r2scan_rvv10_gap_without_spin_orbit_coupling_eV": 0.92, "spin_orbit_coupling_included": true, "bare_ionisation_energy_eV": 6.19, "bare_electron_affinity_eV": 4.57}, "film": {"formula": "SnO2", "space_group": "P4_2/mnm", "lattice_lengths_A": [4.752, 4.752, 3.205], "face": "(110)", "cells_in_the_ending": 1, "outer_planes_before_relaxing": "O, Sn₂O₂ at 1.3 Å, O at 2.6 Å", "on_the_relaxed_bare_face": "each element's outermost atom lies at a depth of 0.0 Å for O and 1.2 Å for Sn", "note": "The lattice lengths are the unstrained crystal's, and the bare levels the strained film's.", "hse06_gap_eV": 2.85, "r2scan_rvv10_gap_without_spin_orbit_coupling_eV": 1.75, "spin_orbit_coupling_included": true, "bare_ionisation_energy_eV": 9.01, "bare_electron_affinity_eV": 6.15}, "fit": "2 cells of SnO₂(110) on 1 of Ag₂GeS₃(100), with [001] along [001], in 45.0 Å² and 120 atoms; the film is strained by +4.1% and +0.3% in the plane and −0.1% along its normal", "values": {"valence_offset_eV": -2.49, "conduction_offset_eV": -1.26, "work_of_separation_J_per_m2": 0.43, "shortest_distance_across_A": 2.42, "interface_dipole_eV": 0.33, "alignment": "staggered (type II), with the lower conduction edge in SnO₂ and the higher valence edge in Ag₂GeS₃"}, "standard_errors": {"valence_offset_eV": 0.2, "conduction_offset_eV": 0.2, "interface_dipole_eV": 0.2}, "definitions": {"valence_offset_eV": "The film's valence edge less the substrate's.", "conduction_offset_eV": "The film's conduction edge less the substrate's.", "work_of_separation_J_per_m2": "The energy to part the interface into two relaxed slabs, with the film still strained.", "shortest_distance_across_A": "The shortest distance between an atom of the substrate and one of the film.", "interface_dipole_eV": "How far joining raises the film's levels against the substrate's, from where a common vacuum level puts them.", "standard_errors": "Rough allowances for tied endings, a field in a slab, charge in r²SCAN's bands or a semimetal's gap on the k-mesh. They aren't statistical, and leave out the method's own error."}, "search": ["the learned potential PET-MAD, with D3's dispersion, relaxed 32 placings, and has a work of separation of 0.46 J/m² for this one", "Ag₂GeS₃ ends, before relaxing and in one cell of its face, in Ag₂S₂, Ge₂S₂ at 1.8 Å", "SnO₂ ends, before relaxing and in one cell of its face, in O, Sn₂O₂ at 1.3 Å, O at 2.6 Å"], "other_endings": [], "bonding": "shortest distance across 2.42 Å (O–Ag, the film's atom first); contacts within 1.17 times their covalent radii and 0.7 Å of both atoms' shortest: O–Ag 4.4 per nm² at 2.42 Å", "structure": {"cell_A": [[6.43, 0.0, 0.0], [0.0, 6.995, 0.0], [0.0, 0.0, 57.6]], "symbols": "S S Ag Ag Ge Ge S S Ag Ag S S S S Ag Ag Ge Ge S S Ag Ag S S S S Ag Ag Ge Ge S S Ag Ag S S S S Ag Ag Ge Ge S S Ag Ag S S O Sn Sn O O O O Sn Sn O O O O Sn Sn O O O O Sn Sn O O O O Sn Sn O O O O Sn Sn O O O O Sn Sn O O O O Sn Sn O O O O Sn Sn O O O O Sn Sn O O O O Sn Sn O O O O Sn Sn O O O", "substrate_atoms": 48, "positions_from_the_learned_potential_A": [[0.73, 2.04, 7.18], [3.94, 4.96, 7.18], [3.02, 2.77, 7.83], [6.22, 4.23, 7.82], [3.42, 5.89, 9.06], [0.21, 1.11, 9.06], [1.1, 6.01, 9.13], [4.32, 0.99, 9.13], [0.01, 4.48, 10.91], [3.22, 2.52, 10.91], [3.96, 4.89, 10.93], [0.74, 2.11, 10.93], [0.72, 5.64, 13.1], [3.93, 1.36, 13.1], [3.21, 5.96, 13.14], [6.42, 1.04, 13.14], [3.4, 2.38, 14.94], [0.18, 4.62, 14.94], [1.06, 2.51, 14.94], [4.28, 4.49, 14.94], [6.42, 1.04, 16.74], [3.21, 5.96, 16.74], [3.93, 1.36, 16.79], [0.72, 5.64, 16.79], [0.72, 2.14, 18.95], [3.93, 4.86, 18.95], [3.21, 2.46, 19.0], [6.42, 4.53, 19.0], [3.4, 5.87, 20.8], [0.18, 1.12, 20.8], [1.06, 6.01, 20.8], [4.28, 0.99, 20.8], [6.42, 4.53, 22.6], [3.21, 2.46, 22.6], [3.93, 4.86, 22.64], [0.72, 2.14, 22.64], [0.78, 5.57, 24.81], [4.01, 1.42, 24.81], [3.25, 6.05, 24.85], [0.04, 0.94, 24.86], [3.4, 2.5, 26.6], [0.18, 4.49, 26.6], [1.08, 2.41, 26.64], [4.29, 4.58, 26.63], [5.63, 0.09, 28.61], [2.42, 6.9, 28.61], [3.94, 1.77, 28.59], [0.73, 5.22, 28.59], [2.36, 3.47, 50.42], [2.36, 6.96, 49.03], [3.97, 3.46, 49.26], [3.97, 1.25, 49.26], [3.97, 5.68, 49.26], [2.36, 3.47, 47.83], [2.36, 6.96, 47.02], [2.36, 3.46, 45.78], [3.97, 6.96, 45.71], [3.97, 4.83, 45.74], [3.97, 2.1, 45.74], [2.36, 6.96, 44.46], [2.36, 3.47, 43.69], [2.36, 6.96, 42.4], [3.97, 3.47, 42.4], [3.97, 1.32, 42.4], [3.97, 5.62, 42.4], [2.36, 3.47, 41.1], [2.36, 6.96, 40.33], [2.36, 3.47, 39.04], [3.97, 6.96, 39.04], [3.97, 4.81, 39.04], [3.97, 2.12, 39.04], [2.36, 6.96, 37.74], [2.36, 3.47, 36.98], [2.36, 6.96, 35.67], [3.97, 3.46, 35.73], [3.97, 1.33, 35.67], [3.97, 5.6, 35.67], [2.36, 3.47, 34.4], [2.36, 6.96, 33.6], [2.36, 3.47, 32.41], [3.97, 6.97, 32.22], [3.97, 4.75, 32.14], [3.96, 2.17, 32.18], [2.36, 6.95, 31.02], [5.57, 3.47, 50.42], [5.57, 6.96, 49.03], [0.75, 3.46, 49.26], [0.75, 1.25, 49.26], [0.75, 5.68, 49.26], [5.58, 3.47, 47.83], [5.58, 6.96, 47.02], [5.58, 3.46, 45.78], [0.75, 6.96, 45.71], [0.75, 4.83, 45.74], [0.75, 2.1, 45.74], [5.58, 6.96, 44.46], [5.58, 3.47, 43.69], [5.57, 6.96, 42.4], [0.75, 3.47, 42.4], [0.75, 1.32, 42.4], [0.75, 5.62, 42.4], [5.58, 3.47, 41.1], [5.58, 6.96, 40.33], [5.57, 3.47, 39.04], [0.75, 6.96, 39.04], [0.75, 4.81, 39.04], [0.75, 2.12, 39.04], [5.58, 6.96, 37.74], [5.58, 3.47, 36.98], [5.57, 6.96, 35.67], [0.75, 3.47, 35.73], [0.75, 1.33, 35.67], [0.75, 5.6, 35.67], [5.58, 3.46, 34.41], [5.57, 6.96, 33.6], [5.57, 3.46, 32.41], [0.75, 6.96, 32.22], [0.75, 4.76, 32.18], [0.76, 2.18, 32.14], [5.57, 6.98, 31.02]], "relaxed_positions_A": [[0.73, 2.04, 7.18], [3.94, 4.96, 7.18], [3.02, 2.77, 7.83], [6.22, 4.23, 7.82], [3.42, 5.89, 9.06], [0.21, 1.11, 9.06], [1.1, 6.01, 9.13], [4.32, 0.99, 9.13], [0.01, 4.48, 10.91], [3.22, 2.52, 10.91], [3.96, 4.89, 10.93], [0.74, 2.11, 10.93], [0.72, 5.64, 13.1], [3.93, 1.36, 13.1], [3.21, 5.96, 13.14], [6.42, 1.04, 13.14], [3.4, 2.38, 14.94], [0.18, 4.62, 14.94], [1.06, 2.51, 14.94], [4.28, 4.49, 14.94], [6.42, 1.04, 16.74], [3.21, 5.96, 16.74], [3.93, 1.36, 16.79], [0.72, 5.64, 16.79], [0.72, 2.14, 18.95], [3.93, 4.86, 18.95], [3.21, 2.46, 19.0], [6.42, 4.53, 19.0], [3.4, 5.87, 20.8], [0.18, 1.12, 20.8], [1.06, 6.01, 20.8], [4.28, 0.99, 20.8], [6.42, 4.53, 22.6], [3.21, 2.46, 22.6], [3.93, 4.86, 22.64], [0.72, 2.14, 22.64], [0.78, 5.59, 24.81], [3.99, 1.4, 24.81], [3.25, 6.02, 24.86], [0.04, 0.98, 24.86], [3.4, 2.51, 26.6], [0.19, 4.49, 26.6], [1.08, 2.4, 26.65], [4.29, 4.59, 26.65], [5.63, 0.07, 28.58], [2.42, 6.92, 28.57], [3.95, 1.78, 28.6], [0.74, 5.21, 28.59], [2.35, 3.47, 50.39], [2.35, 6.96, 49.0], [3.96, 3.46, 49.23], [3.96, 1.25, 49.24], [3.96, 5.68, 49.23], [2.36, 3.47, 47.8], [2.36, 6.96, 46.99], [2.36, 3.46, 45.76], [3.96, 6.96, 45.68], [3.96, 4.83, 45.71], [3.96, 2.1, 45.71], [2.36, 6.96, 44.43], [2.36, 3.47, 43.66], [2.36, 6.96, 42.37], [3.96, 3.47, 42.37], [3.96, 1.32, 42.37], [3.96, 5.62, 42.37], [2.36, 3.47, 41.07], [2.36, 6.96, 40.3], [2.36, 3.47, 39.01], [3.96, 6.96, 39.01], [3.96, 4.81, 39.01], [3.96, 2.12, 39.01], [2.36, 6.96, 37.71], [2.36, 3.47, 36.95], [2.36, 6.96, 35.63], [3.96, 3.47, 35.69], [3.96, 1.33, 35.66], [3.96, 5.6, 35.66], [2.36, 3.47, 34.37], [2.36, 6.97, 33.58], [2.36, 3.47, 32.36], [3.96, 6.97, 32.19], [3.97, 4.76, 32.14], [3.96, 2.17, 32.18], [2.35, 6.95, 31.0], [5.57, 3.47, 50.39], [5.57, 6.96, 49.0], [0.75, 3.46, 49.23], [0.75, 1.25, 49.24], [0.75, 5.68, 49.23], [5.57, 3.47, 47.8], [5.57, 6.96, 46.99], [5.57, 3.46, 45.76], [0.75, 6.96, 45.68], [0.75, 4.83, 45.71], [0.75, 2.1, 45.71], [5.57, 6.96, 44.43], [5.57, 3.47, 43.66], [5.57, 6.96, 42.37], [0.75, 3.47, 42.37], [0.75, 1.32, 42.37], [0.75, 5.62, 42.37], [5.57, 3.47, 41.07], [5.57, 6.96, 40.3], [5.57, 3.47, 39.01], [0.75, 6.96, 39.01], [0.75, 4.81, 39.01], [0.75, 2.12, 39.01], [5.57, 6.96, 37.71], [5.57, 3.47, 36.95], [5.57, 6.96, 35.63], [0.75, 3.47, 35.69], [0.75, 1.34, 35.66], [0.75, 5.6, 35.66], [5.57, 3.47, 34.37], [5.57, 6.96, 33.58], [5.57, 3.47, 32.36], [0.75, 6.96, 32.19], [0.75, 4.77, 32.17], [0.75, 2.17, 32.14], [5.57, 6.99, 31.0]], "largest_force_eV_per_A": 0.013}, "notes_on_the_results": {"warnings": ["The slab of SnO₂ carries a field, by which its levels are put 0.14 eV lower at the interface than in its middle. The values are less sure for that.", "In r²SCAN's narrower gaps the two crystals' bands overlap, so charge that passes between them may make the offsets too small.", "The joined cell has rearranged, moving an atom of Ag in Ag₂GeS₃ by 1.3 Å, and another search could end elsewhere."]}, "run_times": ["structure search with the learned potential PET-MAD and D3 (120 atoms): 273 s on 16 vCPUs (Intel Xeon).", "r²SCAN+rVV10 potentials and edges of a bulk crystal in our DFT code, 2 runs (6 to 12 atoms): 6 to 7 s each on 16 vCPUs (AMD EPYC, Intel Xeon).", "HSE06 band edges of a bulk crystal in our DFT code, 2 runs (6 to 12 atoms): 5 to 14 s each on 16 vCPUs (AMD EPYC).", "r²SCAN+rVV10 relaxation of a slab in our DFT code, 3 runs (48 to 120 atoms): 39 to 300 s each on 16 vCPUs (AMD EPYC).", "r²SCAN+rVV10 single point of a slab in our DFT code, 3 runs (48 to 120 atoms): 35 to 158 s each on 16 vCPUs (AMD EPYC)."]}